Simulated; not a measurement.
{"formula": "Ti3TaSn2", "space_group": "P-3m1", "property": "magnetic ground state among collinear orders", "method": {"name": "r²SCAN", "program": "dft", "known_error": "On metals with no moment on V to Ni or in an f shell in our tests, it told rightly whether a magnet has a net moment or is an antiferromagnet in 4 of 7, gave moments to 7 of 18 that have no magnetic order, and made weak magnets' moments several times too large. Its competing phases and elements may have used any of our builds. Put on one zero, their energies agreed within 0.13 meV per atom in nine of ten, but about one magnetic run in fifty ended in another state."}, "notes": ["The moments are spins alone, and a site's is that within a sphere whose radius is about 0.4 of its atom's shortest bond.", "A label such as Ti1 counts that element's sites, in the structure's order.", "The values with spin–orbit coupling rest on a further run, with no atom moved and the spins started along c. All the others leave it out."], "caution": "Some of these results are doubtful; see the notes after them.", "values": {"magnetic_order": "antiferromagnetic", "kind_of_order_is_decided_in_this_method": true, "net_moment_μB_per_formula_unit": 0.0, "site_moments_μB": {"Ti1": [0.68, -0.68], "Ti2": [0.35, -0.35]}, "with_spin_orbit": {"sizes_of_spin_moments_μB": {"Ti": {"from": 0.32, "to": 0.65}}}, "without_it_on_the_same_k_points": {"sizes_of_spin_moments_μB": {"Ti": {"from": 0.32, "to": 0.66}}}, "list_of_orders": [{"order": "the ground state's order (spins opposed in all of the Ti1–Ti2 pairs at 3.20 Å)", "energy_meV_per_magnetic_atom": -3.9}, {"order": "no moments", "energy_meV_per_magnetic_atom": 0}]}, "structure": {"cell": {"a": 4.693, "c": 5.718}, "sites": [["Ti", "1a", 0, 0, 0], ["Ti", "2d", "1/3", "2/3", 0.2999], ["Ta", "1b", 0, 0, 0.5], ["Sn", "2d", "1/3", "2/3", 0.7834]], "relaxed_in": "r²SCAN", "starting_structure": "a guess, made by putting other elements into another crystal's structure, and relaxing or resizing it with learned potentials"}, "ground_state": {"method": "r²SCAN", "program": "dft", "energy_above_hull_meV_per_atom": 9}, "notes_on_the_results": {"notes": ["By their coarse meshes of k-points, the list's energies can be several meV off.", "Spins are opposed in all of the Ti1–Ti2 pairs at 3.21 Å and in all of the Ti2–Ti2 pairs at 3.55 Å. The spins form alternating (001) layers, 1.7 to 2.3 Å apart. Only some starts reach its moments, and DFT often gives such a metal moments that the real one lacks, so this one's may not be real.", "This is the lowest state found from seven collinear starts. The list's distances and energies, per Ti, are from rougher runs with fewer k-points, on the structure relaxed from parallel spins. With the two compared states relaxed and with the full k-points, this state lies 5.9 meV per Ti below the state without moments."]}}